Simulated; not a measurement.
{"material": "Pnma CaMnO₃(010) on Pm-3m TlCl(100)", "family": "junctions of semiconductors and insulators", "design": {"substrate": "TlCl", "film": "CaMnO3", "fit": 1}, "method": "One abrupt interface between two stoichiometric slabs in vacuum, at 0 K, with the film strained to the substrate. Indices are on the axes of each space group's standard setting. Each crystal was relaxed beforehand in r²SCAN+rVV10 in VASP. The learned potential PET-MAD ranked its faces and endings, and with D3 chose the arrangement, and but for magnetic metals and some other magnets set the film's thinning and inner displacements and each slab's far face, which DFT holds as they are. r²SCAN+rVV10 in our DFT code (PAW, 480 eV, dipole correction) relaxed up to 6 Å on each side of the interface, and the same atoms of each slab alone, for up to three pairs of endings. The values are those of the pair with the highest work of separation less the cost of its two cuts, which is the potential's less what the bare slabs gain in DFT. Band edges are those of the unstrained bulk crystals in HSE06, plus any spin–orbit shift, lined up by the atoms' potentials in each slab's middle, and followed to the interface along any field there. The spin–orbit shifts of TlCl are HSE06's own, on that build. They're how far the whole zone's edges move, against the mean potential, when the coupling is turned on.", "check_against_measurements": {"summary": "The valence offsets were compared with published measurements on 103 pairs, whatever face was measured, and the conduction offsets on 40, many of them derived from measured gaps. They were 0.91 and 0.93 eV off (root mean square). Half of the valence offsets were within 0.38 eV, but 19 missed by over 1 eV, and the worst by 3.9 eV. Sorted afterwards, those with a face that is said to be made neutral by a partly filled plane, or with a warning of a field, did no better than predicting no change, and those with a gap of over 6 eV were about 1.2 eV off. The work and the dipole are unchecked. About a fifth of the library was added after this comparison: most of its magnets, ordered alloys and semimetals, every crystal of over 24 atoms, and those with Pr, Nd or a noble gas.", "properties": {"valence offset": {"bar": "missed, with a mean error in a change of 0.92 eV, against a bar of 0.35 and 1.76 for predicting no change", "least_change_taken_as_resolved": "0.95 eV"}, "conduction offset": {"bar": "missed, with a mean error in a change of 0.70 eV, against a bar of 0.35 and 1.42 for predicting no change", "least_change_taken_as_resolved": "0.95 eV"}}}, "warnings": ["Real CaMnO₃ has another antiferromagnetic order than this one.", "HSE06 can miss a magnet's gap by over 1 eV. It makes those of iron(III)'s and chromium(III)'s oxides too wide, and those of manganese(II)'s compounds too narrow.", "Nothing tests how far the two crystals would react in time, or whether this interface could be grown. Other faces, endings or oxygen contents can give very different values."], "caution": "Some of these results are doubtful; see the notes after them.", "substrate": {"formula": "TlCl", "space_group": "Pm-3m", "lattice_lengths_A": [3.796, 3.796, 3.796], "face": "(100)", "cells_in_the_ending": 2, "outer_planes_before_relaxing": "Tl, Cl₂ at 1.9 Å", "on_the_relaxed_bare_face": "each element's outermost atom lies at a depth of 0.0 Å for Tl and 1.5 Å for Cl", "hse06_gap_eV": 2.22, "r2scan_rvv10_gap_without_spin_orbit_coupling_eV": 2.37, "spin_orbit_coupling_included": true, "bare_ionisation_energy_eV": 5.14, "bare_electron_affinity_eV": 2.92}, "film": {"formula": "CaMnO3", "space_group": "Pnma", "lattice_lengths_A": [5.281, 7.41, 5.243], "face": "(010)", "cells_in_the_ending": 1, "outer_planes_before_relaxing": "Mn₂O₂, O₂ at 0.5 Å, Ca₂O₂ at 2.1 Å", "on_the_relaxed_bare_face": "each element's outermost atom lies at a depth of 0.0 Å for O, 0.3 Å for Mn and 1.9 Å for Ca", "space_group_note": "The group is that without the spins. The cell was relaxed in a magnetic order of lower symmetry.", "note": "The lattice lengths are the unstrained crystal's, and the bare levels the strained film's.", "hse06_gap_eV": 1.91, "r2scan_rvv10_gap_without_spin_orbit_coupling_eV": 1.12, "spin_orbit_coupling_included": false, "bare_ionisation_energy_eV": 8.32, "bare_electron_affinity_eV": 6.41}, "fit": "1 cell of CaMnO₃(010) on 2 of TlCl(100), with [100] along [011], in 28.8 Å² and 80 atoms; the film is strained by +2.4% and +1.7% in the plane and −1.4% along its normal", "values": {"valence_offset_eV": -0.54, "conduction_offset_eV": -0.85, "work_of_separation_J_per_m2": 0.62, "shortest_distance_across_A": 2.33, "interface_dipole_eV": 2.64, "alignment": "staggered (type II), with the lower conduction edge in CaMnO₃ and the higher valence edge in TlCl"}, "standard_errors": {"work_of_separation_J_per_m2": 0.13, "valence_offset_eV": 0.09, "conduction_offset_eV": 0.09, "interface_dipole_eV": 1.52, "shortest_distance_across_A": 0.1}, "definitions": {"valence_offset_eV": "The film's valence edge less the substrate's.", "conduction_offset_eV": "The film's conduction edge less the substrate's.", "work_of_separation_J_per_m2": "The energy to part the interface into two relaxed slabs, with the film still strained.", "shortest_distance_across_A": "The shortest distance between an atom of the substrate and one of the film.", "interface_dipole_eV": "How far joining raises the film's levels against the substrate's, from where a common vacuum level puts them.", "standard_errors": "Rough allowances for tied endings, a field in a slab, charge in r²SCAN's bands or a semimetal's gap on the k-mesh. They aren't statistical, and leave out the method's own error."}, "search": ["the learned potential PET-MAD, with D3's dispersion, relaxed 32 placings of 2 pairs of endings, and has a work of separation of 0.34 J/m² for this one", "TlCl(100) is made neutral by a partly filled outer plane, and ends, before relaxing and in 2 cells of its face, in Tl, Cl₂ at 1.9 Å", "CaMnO₃ ends, before relaxing and in one cell of its face, in Mn₂O₂, O₂ at 0.5 Å, Ca₂O₂ at 2.1 Å", "the potential has no spin, and was given Ge in place of Mn"], "other_endings": ["in the same DFT with CaMnO₃ ending in Ca₂O₂, Mn₂O₂ at 1.7 Å, O₂ at 2.1 Å, which ranks 0.73 J/m² behind: valence offset −0.37 eV, conduction offset −0.68 eV, dipole −0.40 eV and work of separation 0.36 J/m², with a bare ionisation energy of 5.11 eV for CaMnO₃ and O–Tl nearest across (its joined cell's furthest atom, of Tl, moved 0.51 Å; less sure, for a field in a slab, next to no gap in the joined cell and states deep in a bare slab's gap)", "another pair of endings ties with the first, in this ranking or in the potential's alone, so its values could have come first"], "bonding": "shortest distance across 2.33 Å (O–Tl, the film's atom first); contacts within 1.17 times their covalent radii and 0.7 Å of both atoms' shortest: O–Tl 3.5 per nm² at 2.33 Å, Mn–Cl 3.5 per nm² at 2.71 Å", "magnetism": ["bulk CaMnO₃ is antiferromagnetic, with 2.7 µB on Mn, which came lowest from 4 collinear starts in VASP's r²SCAN before it was relaxed, by 2 meV for each magnetic atom; longer and non-collinear orders weren't tried, and the real crystal's may differ", "in our DFT code's spheres, which differ from VASP's, its magnetic atoms nearest the interface have 2.6 µB on Mn, against 2.3 µB on Mn at the bare face; inside the slab they have 2.4 to 2.5 µB on Mn", "CaMnO₃'s cells are counted as magnetic ones, and its slab's moments needn't cancel", "with spins started as in the bulk, the joined cell has 0.1 µB, and its parts −0.1"], "moments_of_the_structures_atoms_bohr_magnetons": [-0.0, 0.0, 0.0, 0.0, 0.0, 0.0, 0.0, 0.0, 0.0, 0.0, -0.0, 0.0, 0.0, -0.0, -0.0, 0.0, -0.0, -0.01, -0.05, -0.03, -0.0, -0.0, -0.05, -0.05, -0.03, -0.03, -2.44, -2.44, -0.01, -0.01, 0.0, 0.0, 0.0, -0.0, 0.03, 0.03, 2.44, 2.44, 0.02, 0.02, -0.0, -0.0, -0.0, -0.0, -0.03, -0.03, -2.44, -2.44, -0.03, -0.03, 0.0, 0.0, -0.0, -0.0, 0.03, 0.03, 2.48, 2.48, 0.02, 0.03, -0.0, -0.0, -0.01, -0.01, -0.05, -0.04, -2.49, -2.49, -0.02, -0.02, -0.0, 0.0, 0.02, 0.02, 0.04, 0.06, 2.58, 2.57, -0.0, 0.0], "structure": {"cell_A": [[3.796, 3.796, 0.0], [-3.796, 3.796, 0.0], [0.0, 0.0, 56.0]], "symbols": "Tl Cl Cl Tl Tl Cl Cl Tl Tl Cl Cl Tl Tl Cl Cl Tl Tl Cl Cl Tl Ca Ca O O O O Mn Mn O O Ca Ca O O O O Mn Mn O O Ca Ca O O O O Mn Mn O O Ca Ca O O O O Mn Mn O O Ca Ca O O O O Mn Mn O O Ca Ca O O O O Mn Mn O O", "substrate_atoms": 20, "positions_from_the_learned_potential_A": [[-3.79, 3.79, 7.49], [-1.9, 5.69, 8.98], [-1.89, 1.91, 8.98], [3.79, 3.8, 11.2], [0.0, 3.8, 10.67], [-1.9, 5.69, 12.88], [1.9, 5.69, 12.88], [0.0, 0.0, 14.78], [-0.0, 3.8, 14.78], [-1.9, 5.69, 16.67], [1.9, 5.69, 16.67], [0.0, 0.0, 18.57], [-0.0, 3.8, 18.57], [-1.89, 5.69, 20.38], [-1.9, 1.91, 20.38], [0.01, 0.02, 22.66], [0.02, 3.82, 22.22], [-1.86, 5.7, 24.25], [-1.9, 1.92, 24.25], [-0.0, 3.84, 25.79], [2.99, 4.36, 48.32], [-0.67, 4.24, 48.32], [1.15, 2.79, 48.51], [-2.25, 2.39, 48.51], [-2.76, 4.44, 46.91], [-0.6, 6.07, 46.9], [1.3, 2.53, 46.7], [-2.51, 2.54, 46.7], [1.56, 4.44, 46.41], [-0.6, 2.8, 46.41], [-0.48, 0.79, 44.82], [-0.45, 4.56, 44.82], [1.51, 2.22, 44.83], [0.98, 6.55, 44.84], [-0.61, 2.81, 43.27], [1.57, 4.44, 43.27], [-2.5, 2.54, 43.0], [1.3, 2.54, 43.0], [-0.59, 6.06, 42.73], [-2.77, 4.44, 42.73], [3.09, 4.26, 41.17], [-0.76, 4.31, 41.17], [1.09, 2.86, 41.17], [-2.18, 2.31, 41.17], [-2.77, 4.44, 39.62], [-0.59, 6.06, 39.61], [1.3, 2.54, 39.35], [-2.5, 2.54, 39.35], [1.57, 4.44, 39.08], [-0.61, 2.81, 39.08], [-0.49, 0.81, 37.52], [-0.44, 4.57, 37.52], [1.51, 2.22, 37.52], [0.98, 6.57, 37.52], [-0.61, 2.81, 35.96], [1.57, 4.44, 35.96], [-2.5, 2.54, 35.69], [1.3, 2.54, 35.69], [-0.59, 6.06, 35.42], [-2.77, 4.44, 35.42], [3.09, 4.26, 33.87], [-0.76, 4.31, 33.86], [1.09, 2.86, 33.87], [-2.18, 2.31, 33.87], [-2.74, 4.45, 32.37], [-0.58, 6.07, 32.37], [1.37, 2.48, 32.05], [-2.54, 2.6, 32.05], [1.51, 4.35, 31.68], [-0.67, 2.74, 31.68], [-0.64, 1.0, 30.08], [-0.24, 4.39, 30.1], [1.58, 1.95, 30.21], [0.73, 6.6, 30.21], [-0.97, 2.78, 28.53], [1.53, 4.06, 28.54], [-2.65, 3.0, 28.44], [1.76, 2.38, 28.45], [-0.32, 5.92, 27.91], [0.89, 0.91, 27.9]], "relaxed_positions_A": [[-3.79, 3.79, 7.49], [-1.9, 5.69, 8.98], [-1.89, 1.91, 8.98], [3.79, 3.8, 11.2], [0.0, 3.8, 10.67], [-1.9, 5.69, 12.88], [1.9, 5.69, 12.88], [0.0, 0.0, 14.78], [0.0, 3.8, 14.78], [-1.9, 5.69, 16.67], [1.9, 5.69, 16.67], [0.0, 0.0, 18.57], [0.0, 3.8, 18.57], [-1.94, 5.74, 20.44], [-1.93, 1.92, 20.5], [-0.04, 0.05, 22.72], [-0.05, 3.86, 22.08], [-2.07, 5.88, 24.21], [-1.97, 1.9, 24.46], [-0.25, 3.95, 25.37], [3.32, 3.93, 47.02], [-0.34, 3.81, 47.02], [1.48, 2.36, 47.21], [-1.92, 1.96, 47.21], [-2.44, 4.01, 45.6], [-0.27, 5.64, 45.6], [1.63, 2.1, 45.39], [-2.18, 2.11, 45.39], [1.89, 4.01, 45.1], [-0.27, 2.38, 45.1], [-0.15, 0.36, 43.52], [-0.12, 4.13, 43.51], [1.84, 1.79, 43.53], [1.31, 6.12, 43.53], [-0.28, 2.38, 41.96], [1.9, 4.01, 41.97], [-2.17, 2.11, 41.7], [1.63, 2.11, 41.7], [-0.26, 5.63, 41.43], [-2.44, 4.01, 41.43], [3.41, 3.84, 39.87], [-0.43, 3.88, 39.87], [1.42, 2.43, 39.87], [-1.85, 1.88, 39.87], [-2.44, 4.01, 38.31], [-0.26, 5.63, 38.31], [1.63, 2.11, 38.04], [-2.17, 2.11, 38.04], [1.9, 4.01, 37.77], [-0.28, 2.38, 37.77], [-0.16, 0.39, 36.21], [-0.11, 4.14, 36.21], [1.84, 1.8, 36.22], [1.31, 6.14, 36.22], [-0.28, 2.38, 34.66], [1.9, 4.01, 34.66], [-2.17, 2.11, 34.39], [1.63, 2.11, 34.39], [-0.26, 5.63, 34.12], [-2.44, 4.01, 34.12], [3.41, 3.84, 32.56], [-0.43, 3.88, 32.56], [1.42, 2.43, 32.56], [-1.85, 1.88, 32.56], [-2.42, 4.0, 31.01], [-0.26, 5.63, 30.99], [1.62, 2.1, 30.77], [-2.16, 2.09, 30.77], [1.88, 3.99, 30.44], [-0.27, 2.34, 30.46], [-0.19, 0.35, 28.84], [-0.1, 4.09, 28.92], [1.84, 1.76, 28.92], [1.34, 6.15, 28.91], [-0.25, 2.29, 27.26], [1.76, 4.0, 27.29], [-2.16, 2.16, 27.16], [1.69, 2.09, 27.18], [-0.25, 5.71, 26.89], [1.51, 0.21, 26.81]], "largest_force_eV_per_A": 0.047}, "notes_on_the_results": {"warnings": ["TlCl's bare levels, and so the dipole, are those of its partly filled plane, and may be far from a real surface's. So may the line-up, where the crystals hardly bond.", "The slab of CaMnO₃ carries a field, by which its levels are put 0.25 eV lower at the interface than in its middle. The values are less sure for that.", "Alone, the slab of CaMnO₃ has states deep in its gap, as a face that isn't fully reconstructed does. Its bare levels, the dipole and the work may therefore be far from a real surface's, and so may the line-up where the crystals hardly bond.", "The joined cell has next to no gap in r²SCAN, so the offsets depend on how the states there are filled.", "The comparison with measurements had no search of the whole zone, and took every spin–orbit shift from r²SCAN, so it doesn't test how the edges of TlCl are found here."]}, "run_times": ["structure search with the learned potential PET-MAD and D3 (80 atoms): 188 s on 16 vCPUs (Intel Xeon).", "r²SCAN+rVV10 potentials and edges of a bulk crystal in our DFT code, 2 runs (2 to 20 atoms): 4 to 11 s each on 16 vCPUs (AMD EPYC).", "HSE06 band edges of a bulk crystal in our DFT code, 2 runs (2 to 20 atoms): 4 to 27 s each on 16 vCPUs (AMD EPYC).", "r²SCAN+rVV10 relaxation of a slab in our DFT code, 6 runs (20 to 80 atoms): 145 to 2,514 s each on 16 vCPUs (Intel Xeon).", "r²SCAN+rVV10 single point of a slab in our DFT code, 5 runs (20 to 80 atoms): 14 to 214 s each on 16 vCPUs (AMD EPYC, Intel Xeon).", "HSE06 band edges of TlCl, at listed points and over the zone, in our DFT code (2 atoms): 6 s on 16 vCPUs (AMD EPYC).", "HSE06 band edges of TlCl over the zone, without and with spin–orbit coupling, each started from r²SCAN, in our DFT code (2 atoms): 19 s on 16 vCPUs (Intel Xeon).", "HSE06 band edges of CaMnO₃, at listed points and over the zone, in our DFT code (20 atoms): 33 s on 16 vCPUs (AMD EPYC)."]}